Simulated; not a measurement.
{"material": "Pm-3m HoTl(100) on I-42m Cu₂CdSiTe₄(001)", "family": "metals on semiconductors and insulators", "design": {"substrate": "Cu2CdSiTe4", "film": "HoTl", "fit": 1}, "method": "One abrupt interface between two stoichiometric slabs in vacuum, at 0 K, with the film strained to the substrate. Indices are on the axes of each space group's standard setting. Each crystal was relaxed beforehand in r²SCAN+rVV10 in VASP. The learned potential PET-MAD ranked its faces and endings, and with D3 chose the arrangement, and but for magnetic metals and some other magnets set the film's thinning and inner displacements and each slab's far face, which DFT holds as they are. r²SCAN+rVV10 in our DFT code (PAW, 480 eV, dipole correction) relaxed up to 6 Å on each side of the interface, and the same atoms of each slab alone, for up to three pairs of endings. The values are those of the pair with the highest work of separation less the cost of its two cuts, which is the potential's less what the bare slabs gain in DFT. Band edges are those of the unstrained bulk crystals in HSE06, plus any spin–orbit shift from r²SCAN in VASP, lined up by the atoms' potentials in each slab's middle, and followed to the interface along any field there.", "check_against_measurements": {"summary": "The barriers were compared with published measurements on 249 pairs, whatever face was measured and with a pair's two barriers related by its measured gap, and were 0.45 eV off for electrons and 0.53 for holes (root mean square), with the largest misses on wide gaps. Their differences between two substrates under one metal beat predicting none, though for electrons only narrowly without the gaps of over 5 eV, but those between two metals on one substrate didn't: they were 0.44 eV off against 0.38, though 70% of those measured at 0.2 eV or more had the right sign. The works were compared with those of 62 pairs, mostly from liquid drops on ceramics or glass and then raised by 28% (the median by which the solid metals' calculated surface energies exceed their liquids' measured surface tensions), and were 0.76 J/m² too high on average, most of all on nitrides, SiC and diamond, and their differences were worse than predicting none (1.04 against 0.54 J/m²). The dipole is unchecked. Where two metals' barriers were calculated to differ by 0.65 eV or more, the measured difference was typically a third of that, so a ranking of metals is the calculation's, and may not hold in real contacts. The 25 electron barriers that were calculated at 0.6 eV or less, with 1.5 eV or more for holes, were 0.5 eV too low on average. About a fifth of the library was added after this comparison: most of its magnets, ordered alloys and semimetals, every crystal of over 24 atoms, and those with Pr, Nd or a noble gas. Eleven electron barriers with those metals, seven of them Cr's, were then 0.77 eV off, or 0.43 without Cr on BN, which was 2.2 eV too low. Three more were stopped unfinished.", "properties": {"electron barrier": {"bar": "missed, with an error in a change of substrate of 0.63 eV, against a bar of 0.40 and 1.31 for predicting no change", "least_change_taken_as_resolved": "0.65 eV"}, "hole barrier": {"bar": "missed, with an error in a change of substrate of 0.80 eV, against a bar of 0.40 and 1.71 for predicting no change", "least_change_taken_as_resolved": "0.8 eV"}}, "failed": {"a barrier's change between two metals on one substrate": "an error of 0.44 eV, against a bar of 0.40 and 0.38 for predicting no change", "work of separation": "an error in a change of 1.04 J/m², against a bar of 0.45 and 0.54 for predicting no change"}}, "warnings": ["The 4f electrons of Ho are held in the core, as for a trivalent atom, by pslibrary's PAW files with an added f projector that was set by agreement with VASP.", "Nothing tests how far the two crystals would react in time, or whether this interface could be grown. Other faces, endings or oxygen contents can give very different values."], "caution": "Some of these results are doubtful; see the notes after them.", "substrate": {"formula": "Cu2CdSiTe4", "space_group": "I-42m", "lattice_lengths_A": [6.119, 6.119, 11.788], "face": "(001)", "cells_in_the_ending": 1, "outer_planes_before_relaxing": "Cu, Te₂ at 1.4 Å, CdSi at 2.9 Å (the cut goes through a plane of Cu₂, and leaves it partly filled, with Cu)", "on_the_relaxed_bare_face": "each element's outermost atom lies at a depth of 0.0 Å for Cu, 0.0 Å for Te, 1.6 Å for Cd and 1.7 Å for Si", "hse06_gap_eV": 1.14, "r2scan_rvv10_gap_without_spin_orbit_coupling_eV": 0.75, "spin_orbit_coupling_included": true, "bare_ionisation_energy_eV": 4.86, "bare_electron_affinity_eV": 3.72}, "film": {"formula": "HoTl", "space_group": "Pm-3m", "lattice_lengths_A": [3.731, 3.731, 3.731], "face": "(100)", "cells_in_the_ending": 1, "outer_planes_before_relaxing": "Ho, Tl at 1.9 Å", "on_the_relaxed_bare_face": "each element's outermost atom lies at a depth of 0.0 Å for Ho and 1.5 Å for Tl", "note": "The lattice lengths are the unstrained crystal's, and the bare levels the strained film's.", "bare_work_function_eV": 3.35}, "fit": "5 cells of HoTl(100) on 2 of Cu₂CdSiTe₄(001), with [02-1] along [110], in 74.9 Å² and 104 atoms; the film is strained by +3.7% and +3.7% in the plane and −6.2% along its normal", "values": {"electron_barrier_eV": 0.75, "hole_barrier_eV": 0.39, "work_of_separation_J_per_m2": 2.65, "shortest_distance_across_A": 2.75, "interface_dipole_eV": -1.12}, "standard_errors": {}, "definitions": {"electron_barrier_eV": "The substrate's conduction edge less the Fermi level.", "hole_barrier_eV": "The Fermi level less the substrate's valence edge.", "work_of_separation_J_per_m2": "The energy to part the interface into two relaxed slabs, with the film still strained.", "shortest_distance_across_A": "The shortest distance between an atom of the substrate and one of the film.", "interface_dipole_eV": "How far joining raises the film's levels against the substrate's, from where a common vacuum level puts them."}, "search": ["the learned potential PET-MAD, with D3's dispersion, relaxed 32 placings of 2 pairs of endings, and has a work of separation of 2.55 J/m² for this one", "Cu₂CdSiTe₄ ends, before relaxing and in one cell of its face, in Cu, Te₂ at 1.4 Å, CdSi at 2.9 Å (the cut goes through a plane of Cu₂, and leaves it partly filled, with Cu)", "HoTl ends, before relaxing and in one cell of its face, in Ho, Tl at 1.9 Å", "the potential has no spin, and was given Y in place of Ho"], "other_endings": [], "bonding": "shortest distance across 2.75 Å (Ho–Cu, the film's atom first); contacts within 1.17 times their covalent radii and 0.7 Å of both atoms' shortest: Ho–Cu 10.7 per nm² at 2.75–3.13 Å, Tl–Cu 2.7 per nm² at 2.79–2.84 Å, Ho–Te 18.7 per nm² at 2.97–3.29 Å, Ho–Si 2.7 per nm² at 3.19–3.47 Å, Tl–Te 1.3 per nm² at 3.27 Å", "structure": {"cell_A": [[6.119, 6.119, 0.0], [-6.119, 6.119, 0.0], [0.0, 0.0, 50.4]], "symbols": "Cu Te Te Cd Si Te Te Cu Cu Te Te Cd Si Te Te Cu Cu Te Te Cd Si Te Te Cu Cu Te Te Cd Si Te Te Cu Cu Te Te Cd Si Te Te Cu Cu Te Te Cd Si Te Te Cu Cu Te Te Cd Si Te Te Cu Cu Te Te Cd Si Te Te Cu Tl Ho Tl Ho Tl Ho Tl Ho Tl Ho Tl Ho Tl Ho Tl Ho Tl Ho Tl Ho Tl Ho Tl Ho Tl Ho Tl Ho Tl Ho Tl Ho Tl Ho Tl Ho Tl Ho Tl Ho", "substrate_atoms": 64, "positions_from_the_learned_potential_A": [[3.05, 6.15, 7.65], [1.2, 4.6, 7.65], [-1.18, 7.66, 7.65], [3.05, 3.06, 9.19], [6.12, 6.12, 9.29], [4.69, 4.71, 10.85], [-4.7, 7.52, 10.86], [-0.0, 9.18, 12.21], [3.06, 6.12, 12.21], [-1.65, 7.77, 13.56], [1.65, 4.46, 13.56], [6.12, 6.12, 15.16], [3.06, 3.06, 15.16], [1.65, 1.65, 16.75], [4.46, 4.46, 16.75], [3.06, 6.12, 18.1], [-0.0, 9.18, 18.1], [1.4, 4.71, 19.46], [-1.4, 7.52, 19.46], [3.06, 3.06, 21.05], [6.12, 6.12, 21.05], [4.71, 4.71, 22.64], [1.4, 1.4, 22.64], [-0.0, 9.18, 24.0], [3.06, 6.12, 24.0], [-1.79, 7.92, 25.35], [1.61, 4.48, 25.48], [-5.18, 6.73, 26.76], [2.54, 2.66, 27.12], [-1.39, 6.46, 29.0], [-0.87, 10.68, 27.8], [3.21, 3.87, 29.03], [-3.06, 6.15, 7.65], [1.2, 10.72, 7.65], [-1.18, 1.54, 7.65], [3.05, 9.17, 9.19], [-0.0, 6.12, 9.29], [-1.43, 4.71, 10.85], [1.42, 7.52, 10.86], [-0.0, 3.06, 12.21], [-3.06, 6.12, 12.21], [4.46, 7.77, 13.56], [1.65, 10.58, 13.56], [-0.0, 6.12, 15.16], [3.06, 9.18, 15.16], [1.65, 7.77, 16.75], [-1.65, 4.46, 16.75], [-3.06, 6.12, 18.1], [-0.0, 3.06, 18.1], [1.4, 10.83, 19.46], [4.71, 7.52, 19.46], [3.06, 9.18, 21.05], [-0.0, 6.12, 21.05], [-1.4, 4.71, 22.64], [1.4, 7.52, 22.64], [-0.0, 3.06, 24.0], [-3.06, 6.12, 24.0], [-1.56, 1.58, 25.39], [1.72, 10.5, 25.24], [-0.95, 5.38, 26.28], [-2.68, 3.4, 26.82], [2.16, 7.63, 28.7], [-0.29, 2.68, 29.08], [-5.1, 5.27, 29.26], [0.94, 11.29, 42.75], [-2.73, 3.94, 41.13], [0.95, 11.29, 39.34], [-2.73, 3.94, 37.51], [0.94, 11.28, 35.76], [-2.79, 3.96, 33.9], [-5.12, 5.28, 32.0], [-2.76, 3.97, 30.07], [-0.28, 2.72, 42.75], [-3.95, 7.61, 41.13], [-0.28, 2.72, 39.34], [-3.95, 7.61, 37.51], [-0.28, 2.72, 35.76], [-3.94, 7.63, 33.92], [-0.33, 2.69, 32.33], [-3.89, 7.64, 30.08], [3.39, 3.94, 42.75], [-0.28, 8.84, 41.13], [3.39, 3.95, 39.34], [-0.28, 8.84, 37.51], [3.39, 3.94, 35.76], [-0.31, 8.91, 33.92], [3.4, 3.86, 31.98], [-0.17, 8.91, 30.24], [2.16, 7.61, 42.75], [4.61, 6.39, 41.13], [2.17, 7.62, 39.34], [4.62, 6.39, 37.51], [2.17, 7.61, 35.76], [4.64, 6.3, 33.92], [2.15, 7.6, 32.32], [4.48, 6.34, 30.23], [-1.51, 6.39, 42.75], [0.94, 5.16, 41.13], [-1.5, 6.39, 39.34], [0.94, 5.17, 37.51], [-1.5, 6.39, 35.76], [0.99, 5.12, 33.97], [-1.47, 6.39, 32.34], [0.94, 5.13, 30.35]], "relaxed_positions_A": [[3.05, 6.15, 7.65], [1.2, 4.6, 7.65], [-1.18, 7.66, 7.65], [3.05, 3.06, 9.19], [6.12, 6.12, 9.29], [4.69, 4.71, 10.85], [-4.7, 7.52, 10.86], [0.0, 9.18, 12.21], [3.06, 6.12, 12.21], [-1.65, 7.77, 13.56], [1.65, 4.46, 13.56], [6.12, 6.12, 15.16], [3.06, 3.06, 15.16], [1.65, 1.65, 16.75], [4.46, 4.46, 16.75], [3.06, 6.12, 18.1], [0.0, 9.18, 18.1], [1.4, 4.71, 19.46], [-1.4, 7.52, 19.46], [3.06, 3.06, 21.05], [6.12, 6.12, 21.05], [4.71, 4.71, 22.64], [1.4, 1.4, 22.64], [0.0, 9.18, 24.0], [3.06, 6.12, 24.0], [-1.78, 7.92, 25.34], [1.62, 4.45, 25.51], [-5.13, 6.74, 26.8], [2.63, 2.66, 27.17], [-1.41, 6.47, 29.0], [-0.93, 10.75, 27.85], [3.2, 3.87, 29.15], [-3.06, 6.15, 7.65], [1.2, 10.72, 7.65], [-1.18, 1.54, 7.65], [3.05, 9.17, 9.19], [-0.0, 6.12, 9.29], [-1.43, 4.71, 10.85], [1.42, 7.52, 10.86], [0.0, 3.06, 12.21], [-3.06, 6.12, 12.21], [4.46, 7.77, 13.56], [1.65, 10.58, 13.56], [0.0, 6.12, 15.16], [3.06, 9.18, 15.16], [1.65, 7.77, 16.75], [-1.65, 4.46, 16.75], [-3.06, 6.12, 18.1], [0.0, 3.06, 18.1], [1.4, 10.83, 19.46], [4.71, 7.52, 19.46], [3.06, 9.18, 21.05], [0.0, 6.12, 21.05], [-1.4, 4.71, 22.64], [1.4, 7.52, 22.64], [0.0, 3.06, 24.0], [-3.06, 6.12, 24.0], [-1.53, 1.56, 25.39], [1.71, 10.5, 25.25], [-0.91, 5.39, 26.3], [-2.68, 3.36, 26.82], [2.18, 7.75, 28.71], [-0.3, 2.74, 29.05], [-5.05, 5.25, 29.25], [0.92, 11.28, 42.7], [-2.75, 3.94, 41.08], [0.92, 11.29, 39.29], [-2.75, 3.94, 37.45], [0.92, 11.28, 35.7], [-2.81, 3.95, 33.88], [-5.18, 5.25, 32.04], [-2.73, 4.01, 30.23], [-0.31, 2.72, 42.7], [-3.98, 7.61, 41.08], [-0.3, 2.72, 39.29], [-3.97, 7.61, 37.45], [-0.3, 2.71, 35.7], [-3.97, 7.63, 33.87], [-0.35, 2.69, 32.33], [-3.94, 7.62, 30.11], [3.36, 3.94, 42.7], [-0.3, 8.83, 41.08], [3.37, 3.94, 39.29], [-0.3, 8.83, 37.45], [3.37, 3.94, 35.7], [-0.33, 8.92, 33.86], [3.38, 3.87, 31.99], [-0.18, 8.92, 30.22], [2.14, 7.61, 42.7], [4.59, 6.39, 41.08], [2.15, 7.61, 39.29], [4.59, 6.39, 37.45], [2.15, 7.61, 35.7], [4.62, 6.31, 33.86], [2.13, 7.6, 32.28], [4.48, 6.4, 30.21], [-1.53, 6.39, 42.7], [0.92, 5.16, 41.08], [-1.53, 6.39, 39.29], [0.92, 5.16, 37.45], [-1.53, 6.39, 35.7], [0.98, 5.12, 33.92], [-1.49, 6.4, 32.34], [0.95, 5.17, 30.34]], "largest_force_eV_per_A": 0.026}, "notes_on_the_results": {"known_limit": "Against measurements of liquid metals on crystals with a gap, this method's works of separation did worse than predicting no change. They are those of ideal, clean faces, and can be many times the measured ones, above all on diamond, SiC and nitrides. Where our DFT code holds a lanthanide's 4f shell in the core, it uses pslibrary's PAW files with an added f projector. That projector was set by agreement with VASP, so a repeat in VASP isn't wholly independent. Our DFT code often warns that a k-mesh, which is shifted off Γ, lacks the crystal's symmetry. For 107 bulk crystals with that warning, the HSE06 gaps were within 0.1 eV of VASP's. Its effect on the slabs is untested. ", "warnings": ["Cu₂CdSiTe₄'s bare levels, and so the dipole, are those of its partly filled plane, and may be far from a real surface's. So may the line-up, where the crystals hardly bond.", "The joined cell has rearranged, moving an atom of Cu in Cu₂CdSiTe₄ by 3.4 Å, and another search could end elsewhere.", "The crystals have begun to react or mix, and the values include that. These atoms have lost at least half of their shortest bonds to their own crystal, and are bonded to the other: 1 Si of Cu₂CdSiTe₄ (from Te to Ho), 2 Te of Cu₂CdSiTe₄ (from Cu to Ho), 2 Cu of Cu₂CdSiTe₄ (from Te to Ho) and 1 Te of Cu₂CdSiTe₄ (from Si to Ho).", "Alone, the slab of Cu₂CdSiTe₄ has rearranged, moving an atom of Cu by 1.3 Å. Its bare levels are that slab's, and the work is measured against it."]}, "run_times": ["structure search with the learned potential PET-MAD and D3 (104 atoms): 193 s on 16 vCPUs (Intel Xeon).", "r²SCAN+rVV10 potentials and edges of a bulk crystal in our DFT code (8 atoms): 8 s on 16 vCPUs (AMD EPYC).", "HSE06 band edges of a bulk crystal in our DFT code (8 atoms): 15 s on 16 vCPUs (AMD EPYC).", "r²SCAN+rVV10 relaxation of a slab in our DFT code, 2 runs (64 to 104 atoms): 89 to 254 s each on 16 vCPUs (AMD EPYC).", "r²SCAN+rVV10 single point of a slab in our DFT code, 3 runs (40 to 104 atoms): 24 to 308 s each on 16 vCPUs (AMD EPYC).", "r²SCAN+rVV10 relaxation of a slab in our DFT code (40 atoms): 83 s on 16 vCPUs (AMD EPYC)."]}